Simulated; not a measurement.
{"formula": "Gd5As2O10Cl", "space_group": "C2/m", "property": "magnetic ground state among collinear orders", "method": {"name": "r²SCAN", "program": "dft", "known_error": "On compounds whose moments are Gd's in our tests, it told rightly whether a magnet has a net moment or is an antiferromagnet in 74 of 88, and gave a net moment to 14 of the 68 antiferromagnets. Its competing phases and elements may have used any of our builds. Put on one zero, their energies agreed within 0.13 meV per atom in nine of ten, but about one magnetic run in fifty ended in another state."}, "notes": ["The moments are spins alone, and a site's is that within a sphere whose radius is about 0.4 of its atom's shortest bond.", "A label such as Gd1 counts that element's sites, in the structure's order.", "The gap in r²SCAN is typically 20 to 30% too narrow, by our tests."], "caution": "Some of these results are doubtful; see the notes after them.", "structure": {"cell": {"a": 12.155, "b": 5.581, "c": 8.83, "beta": 115.82}, "sites": [["Gd", "2a", 0, 0, 0], ["Gd", "4i", 0.2551, 0, 0.8749], ["Gd", "4i", 0.4991, 0, 0.2916], ["As", "4i", 0.2147, 0, 0.3935], ["O", "4i", 0.3624, 0, 0.4032], ["O", "8j", 0.1202, 0.2532, 0.9135], ["O", "8j", 0.1413, 0.2363, 0.2443], ["Cl", "2c", 0, 0, 0.5]], "relaxed_in": "r²SCAN", "starting_structure": "a guess, made by putting other elements into another crystal's structure, and relaxing or resizing it with learned potentials"}, "values": {"magnetic_order": "antiferromagnetic", "kind_of_order_is_decided_in_this_method": true, "net_moment_μB_per_formula_unit": 0.0, "site_moments_μB": {"Gd1": [6.88, -6.88], "Gd2": [6.86, -6.86], "Gd3": [6.84, -6.84]}, "list_of_orders": [{"order": "the ground state's order (spins opposed in all of the Gd2–Gd3 pairs at 3.58 Å, all of the Gd2–Gd2 pairs at 3.59 Å, all of the Gd3–Gd3 pairs at 3.67 Å, all of the Gd1–Gd2 pairs at 3.72 Å, all of the bridged Gd3–Gd3 pairs at 6.68 Å and all of the Gd2–Gd2 pairs at 6.82 Å)", "energy_meV_per_magnetic_atom": -3.5}, {"order": "spins opposed in all of the Gd2–Gd3 pairs at 3.58 Å, all of the Gd2–Gd2 pairs at 3.59 Å, none of the Gd3–Gd3 pairs at 3.67 Å, all of the Gd1–Gd2 pairs at 3.72 Å, none of the bridged Gd3–Gd3 pairs at 6.68 Å and none of the Gd2–Gd2 pairs at 6.82 Å", "energy_meV_per_magnetic_atom": -3.2}, {"order": "spins opposed in all of the Gd2–Gd3 pairs at 3.58 Å, half of the Gd2–Gd2 pairs at 3.59 Å, all of the Gd3–Gd3 pairs at 3.67 Å, all of the Gd1–Gd2 pairs at 3.72 Å, none of the bridged Gd3–Gd3 pairs at 6.68 Å and none of the Gd2–Gd2 pairs at 6.82 Å", "energy_meV_per_magnetic_atom": -3.0}, {"order": "parallel spins", "energy_meV_per_magnetic_atom": 0}]}, "ground_state": {"method": "r²SCAN", "program": "dft", "energy_above_hull_meV_per_atom": 0}, "notes_on_the_results": {"notes": ["By their coarse meshes of k-points, the list's energies can be several meV off.", "Spins are opposed in all of the Gd2–Gd3 pairs at 3.58 Å and in all of the Gd2–Gd2 pairs at 3.59 Å. The pairs that Cl bridges at over 140° are Gd–Cl–Gd at 6.68 Å (180°) and 6.82 Å (180°), all opposed.", "This is the lowest state found from 30 collinear starts. The list's distances and energies, per Gd, are from rougher runs with fewer k-points, on the structure relaxed from parallel spins. With the full k-points, and relaxed only where that promised a gain, this state lies 3.5 meV per Gd below parallel spins. Relaxing this order promised next to no gain, so its structure is the one to which the parallel start relaxed. The list leaves out further states, from −2.9 up."]}}